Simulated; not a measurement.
{"material": "Cmcm Pd₃S(001) on I4/mmm Sr₃Ti₂O₇(001)", "family": "metals on semiconductors and insulators", "design": {"substrate": "Sr3Ti2O7", "film": "Pd3S", "fit": 1}, "method": "One abrupt interface between two stoichiometric slabs in vacuum, at 0 K, with the film strained to the substrate. Indices are on the axes of each space group's standard setting. Each crystal was relaxed beforehand in r²SCAN+rVV10 in VASP. The learned potential PET-MAD ranked its faces and endings, and with D3 chose the arrangement, and but for magnetic metals and some other magnets set the film's thinning and inner displacements and each slab's far face, which DFT holds as they are. r²SCAN+rVV10 in our DFT code (PAW, 480 eV, dipole correction) relaxed up to 6 Å on each side of the interface, and the same atoms of each slab alone, for up to three pairs of endings. The values are those of the pair with the highest work of separation less the cost of its two cuts, which is the potential's less what the bare slabs gain in DFT. Band edges are those of the unstrained bulk crystals in HSE06, plus any spin–orbit shift from r²SCAN in VASP, lined up by the atoms' potentials in each slab's middle, and followed to the interface along any field there.", "check_against_measurements": {"summary": "The barriers were compared with published measurements on 249 pairs, whatever face was measured and with a pair's two barriers related by its measured gap, and were 0.45 eV off for electrons and 0.53 for holes (root mean square), with the largest misses on wide gaps. Their differences between two substrates under one metal beat predicting none, though for electrons only narrowly without the gaps of over 5 eV, but those between two metals on one substrate didn't: they were 0.44 eV off against 0.38, though 70% of those measured at 0.2 eV or more had the right sign. The works were compared with those of 62 pairs, mostly from liquid drops on ceramics or glass and then raised by 28% (the median by which the solid metals' calculated surface energies exceed their liquids' measured surface tensions), and were 0.76 J/m² too high on average, most of all on nitrides, SiC and diamond, and their differences were worse than predicting none (1.04 against 0.54 J/m²). The dipole is unchecked. Where two metals' barriers were calculated to differ by 0.65 eV or more, the measured difference was typically a third of that, so a ranking of metals is the calculation's, and may not hold in real contacts. The 25 electron barriers that were calculated at 0.6 eV or less, with 1.5 eV or more for holes, were 0.5 eV too low on average. About a fifth of the library was added after this comparison: most of its magnets, ordered alloys and semimetals, every crystal of over 24 atoms, and those with Pr, Nd or a noble gas. Eleven electron barriers with those metals, seven of them Cr's, were then 0.77 eV off, or 0.43 without Cr on BN, which was 2.2 eV too low. Three more were stopped unfinished.", "properties": {"electron barrier": {"bar": "missed, with an error in a change of substrate of 0.63 eV, against a bar of 0.40 and 1.31 for predicting no change", "least_change_taken_as_resolved": "0.65 eV"}, "hole barrier": {"bar": "missed, with an error in a change of substrate of 0.80 eV, against a bar of 0.40 and 1.71 for predicting no change", "least_change_taken_as_resolved": "0.8 eV"}}, "failed": {"a barrier's change between two metals on one substrate": "an error of 0.44 eV, against a bar of 0.40 and 0.38 for predicting no change", "work of separation": "an error in a change of 1.04 J/m², against a bar of 0.45 and 0.54 for predicting no change"}}, "known_limit": "Against measurements of liquid metals on crystals with a gap, this method's works of separation did worse than predicting no change. They are those of ideal, clean faces, and can be many times the measured ones, above all on diamond, SiC and nitrides. Our DFT code often warns that a k-mesh, which is shifted off Γ, lacks the crystal's symmetry. For 107 bulk crystals with that warning, the HSE06 gaps were within 0.1 eV of VASP's. Its effect on the slabs is untested.", "warnings": ["Nothing tests how far the two crystals would react in time, or whether this interface could be grown. Other faces, endings or oxygen contents can give very different values."], "caution": "Some of these results are doubtful; see the notes after them.", "substrate": {"formula": "Sr3Ti2O7", "space_group": "I4/mmm", "lattice_lengths_A": [3.896, 3.896, 20.329], "face": "(001)", "cells_in_the_ending": 1, "outer_planes_before_relaxing": "SrO, TiO₂ at 2.0 Å", "on_the_relaxed_bare_face": "each element's outermost atom lies at a depth of 0.0 Å for O, 0.2 Å for Sr and 1.9 Å for Ti", "hse06_gap_eV": 3.45, "r2scan_rvv10_gap_without_spin_orbit_coupling_eV": 2.35, "spin_orbit_coupling_included": true, "bare_ionisation_energy_eV": 4.76, "bare_electron_affinity_eV": 1.3}, "film": {"formula": "Pd3S", "space_group": "Cmcm", "lattice_lengths_A": [7.367, 5.358, 6.299], "face": "(001)", "cells_in_the_ending": 1, "outer_planes_before_relaxing": "Pd, Pd₂S at 1.6 Å", "on_the_relaxed_bare_face": "each element's outermost atom lies at a depth of 0.0 Å for Pd and 0.4 Å for S", "note": "The lattice lengths are the unstrained crystal's, and the bare levels the strained film's.", "bare_work_function_eV": 4.84}, "fit": "5 cells of Pd₃S(001) on 7 of Sr₃Ti₂O₇(001), with [010] along [1-10], in 106.3 Å² and 248 atoms; the film is strained by +4.7% and +2.8% in the plane and −8.0% along its normal", "values": {"electron_barrier_eV": 1.38, "hole_barrier_eV": 2.08, "work_of_separation_J_per_m2": 1.14, "shortest_distance_across_A": 2.12, "interface_dipole_eV": 2.16}, "standard_errors": {}, "definitions": {"electron_barrier_eV": "The substrate's conduction edge less the Fermi level.", "hole_barrier_eV": "The Fermi level less the substrate's valence edge.", "work_of_separation_J_per_m2": "The energy to part the interface into two relaxed slabs, with the film still strained.", "shortest_distance_across_A": "The shortest distance between an atom of the substrate and one of the film.", "interface_dipole_eV": "How far joining raises the film's levels against the substrate's, from where a common vacuum level puts them."}, "search": ["the learned potential PET-MAD, with D3's dispersion, relaxed 32 placings of 2 pairs of endings, and has a work of separation of 1.27 J/m² for this one", "Sr₃Ti₂O₇ ends, before relaxing and in one cell of its face, in SrO, TiO₂ at 2.0 Å", "Pd₃S ends, before relaxing and in one cell of its face, in Pd, Pd₂S at 1.6 Å"], "other_endings": ["in the same DFT with Pd₃S ending in Pd₂S, Pd at 1.6 Å, which ranks 0.44 J/m² behind: electron barrier 2.10 eV, hole barrier 1.35 eV, dipole +2.00 eV and work of separation 0.72 J/m², with a bare work function of 5.40 eV for Pd₃S and Pd–O nearest across (its joined cell's furthest atom, of Pd, moved 0.76 Å)"], "bonding": "shortest distance across 2.12 Å (Pd–O, the film's atom first); contacts within 1.17 times their covalent radii and 0.7 Å of both atoms' shortest: Pd–O 4.7 per nm² at 2.12–2.19 Å, S–Sr 4.7 per nm² at 3.18–3.51 Å, Pd–Sr 6.6 per nm² at 3.37–3.87 Å", "structure": {"cell_A": [[3.896, 3.896, 0.0], [-15.584, 11.688, 0.0], [0.0, 0.0, 43.2]], "symbols": "O Sr Ti O O Sr O O O Ti Sr O O Sr Ti O O Sr O O O Ti Sr O O Sr Ti O O Sr O O O Ti Sr O O Sr Ti O O Sr O O O Ti Sr O O Sr Ti O O Sr O O O Ti Sr O O Sr Ti O O Sr O O O Ti Sr O O Sr Ti O O Sr O O O Ti Sr O O Sr Ti O O Sr O O O Ti Sr O O Sr Ti O O Sr O O O Ti Sr O O Sr Ti O O Sr O O O Ti Sr O O Sr Ti O O Sr O O O Ti Sr O O Sr Ti O O Sr O O O Ti Sr O O Sr Ti O O Sr O O O Ti Sr O O Sr Ti O O Sr O O O Ti Sr O Pd Pd S Pd Pd Pd S Pd Pd Pd S Pd Pd Pd S Pd Pd Pd S Pd Pd Pd S Pd Pd Pd S Pd Pd Pd S Pd Pd Pd S Pd Pd Pd S Pd Pd Pd S Pd Pd Pd S Pd Pd Pd S Pd Pd Pd S Pd Pd Pd S Pd Pd Pd S Pd Pd Pd S Pd Pd Pd S Pd Pd Pd S Pd Pd Pd S Pd", "substrate_atoms": 168, "positions_from_the_learned_potential_A": [[-11.69, 11.68, 6.54], [-9.73, 13.64, 6.74], [-11.68, 11.69, 8.45], [-11.69, 9.74, 8.49], [-13.64, 11.69, 8.49], [-9.74, 13.64, 10.47], [-11.69, 11.69, 10.46], [-11.69, 13.64, 12.4], [-9.74, 11.69, 12.4], [-11.69, 11.69, 12.43], [-9.74, 13.64, 14.19], [-11.69, 11.69, 14.38], [-9.74, 13.64, 16.67], [-11.69, 11.69, 16.86], [-9.74, 13.64, 18.63], [-13.64, 11.69, 18.66], [-11.69, 9.74, 18.66], [-11.68, 11.69, 20.63], [-9.72, 13.64, 20.62], [-9.7, 11.69, 22.61], [-11.65, 13.66, 22.58], [-9.7, 13.63, 22.61], [-11.65, 11.71, 24.41], [-9.67, 13.69, 24.55], [-7.8, 7.79, 6.54], [-5.84, 9.74, 6.74], [-7.79, 7.79, 8.45], [-3.9, 9.74, 8.49], [-9.74, 7.79, 8.49], [-5.84, 9.74, 10.47], [-7.79, 7.79, 10.46], [-7.79, 9.74, 12.4], [-5.84, 7.79, 12.4], [-7.79, 7.79, 12.43], [-5.84, 9.74, 14.19], [-7.79, 7.79, 14.38], [-5.84, 9.74, 16.67], [-7.79, 7.79, 16.86], [-5.84, 9.74, 18.63], [-9.74, 7.79, 18.66], [-3.9, 9.74, 18.66], [-7.78, 7.78, 20.58], [-5.85, 9.74, 20.55], [-5.81, 7.78, 22.48], [-7.8, 9.69, 22.47], [-5.85, 9.73, 22.55], [-7.73, 7.73, 24.4], [-5.87, 9.68, 24.4], [-7.8, 11.68, 6.54], [-9.73, 9.74, 6.74], [-7.79, 11.69, 8.45], [-7.79, 9.74, 8.49], [-9.74, 11.69, 8.49], [-9.74, 9.74, 10.47], [-7.79, 11.69, 10.46], [-11.69, 9.74, 12.4], [-9.74, 7.79, 12.4], [-7.79, 11.69, 12.43], [-9.74, 9.74, 14.19], [-7.79, 11.69, 14.38], [-9.74, 9.74, 16.67], [-7.79, 11.69, 16.86], [-9.74, 9.74, 18.63], [-9.74, 11.69, 18.66], [-7.79, 9.74, 18.66], [-7.79, 11.68, 20.59], [-9.76, 9.77, 20.59], [-9.79, 7.78, 22.5], [-11.66, 9.77, 22.58], [-9.72, 9.71, 22.56], [-7.74, 11.56, 24.35], [-9.63, 9.65, 24.47], [-3.9, 3.89, 6.54], [-1.94, 5.85, 6.74], [-3.89, 3.9, 8.45], [-0.0, 5.84, 8.49], [-1.95, 7.79, 8.49], [-1.94, 5.85, 10.47], [-3.9, 3.89, 10.46], [-3.9, 5.84, 12.4], [-1.95, 3.9, 12.4], [-3.9, 3.9, 12.43], [-1.95, 5.84, 14.19], [-3.9, 3.9, 14.38], [-1.95, 5.84, 16.67], [-3.9, 3.9, 16.86], [-1.95, 5.84, 18.63], [-1.95, 7.79, 18.66], [-0.0, 5.84, 18.66], [-3.92, 3.9, 20.61], [-1.93, 5.83, 20.6], [-1.93, 3.9, 22.55], [-3.92, 5.78, 22.51], [-2.01, 5.86, 22.58], [-4.01, 3.94, 24.41], [-2.07, 5.87, 24.51], [-3.9, 7.79, 6.54], [-5.84, 5.85, 6.74], [-3.89, 7.79, 8.45], [-3.9, 5.84, 8.49], [-5.85, 7.79, 8.49], [-5.84, 5.85, 10.47], [-3.9, 7.79, 10.46], [-7.79, 5.84, 12.4], [-1.95, 7.79, 12.4], [-3.9, 7.79, 12.43], [-5.84, 5.84, 14.19], [-3.9, 7.79, 14.38], [-5.84, 5.84, 16.67], [-3.9, 7.79, 16.86], [-5.84, 5.84, 18.63], [-5.84, 7.79, 18.66], [-3.9, 5.84, 18.66], [-3.91, 7.8, 20.58], [-5.85, 5.82, 20.55], [-2.01, 7.78, 22.52], [-7.81, 5.88, 22.48], [-5.86, 5.85, 22.57], [-3.99, 7.9, 24.35], [-5.93, 5.83, 24.41], [3.89, 3.89, 6.54], [-13.63, 13.64, 6.74], [-15.58, 11.69, 8.45], [-11.69, 13.63, 8.49], [1.95, 3.89, 8.49], [-13.63, 13.64, 10.47], [3.89, 3.89, 10.46], [0.0, 1.95, 12.4], [-13.64, 11.69, 12.4], [0.0, 0.0, 12.43], [1.95, 1.95, 14.19], [0.0, 0.0, 14.38], [1.95, 1.95, 16.67], [0.0, 0.0, 16.86], [1.95, 1.95, 18.63], [1.95, 3.9, 18.66], [-11.69, 13.64, 18.66], [0.0, 0.01, 20.64], [1.96, 1.97, 20.62], [-13.61, 11.71, 22.58], [0.02, 1.95, 22.62], [1.96, 1.97, 22.61], [-15.52, 11.68, 24.39], [-13.52, 13.66, 24.53], [-0.0, 3.89, 6.54], [-1.94, 1.95, 6.74], [0.01, 3.9, 8.45], [-0.0, 1.95, 8.49], [-1.95, 3.89, 8.49], [-1.94, 1.95, 10.47], [-0.0, 3.89, 10.46], [0.0, 5.84, 12.4], [1.95, 3.9, 12.4], [-0.0, 3.9, 12.43], [-1.95, 1.95, 14.19], [0.0, 3.9, 14.38], [-1.95, 1.95, 16.67], [-0.0, 3.9, 16.86], [-1.95, 1.95, 18.63], [-1.95, 3.9, 18.66], [-0.0, 1.95, 18.66], [-0.01, 3.91, 20.63], [-1.94, 1.94, 20.62], [1.95, 3.92, 22.6], [-0.02, 5.87, 22.61], [-1.98, 1.97, 22.62], [-0.06, 3.93, 24.39], [-1.97, 2.04, 24.53], [-1.1, 1.3, 36.27], [-10.69, 14.81, 36.26], [2.64, 2.92, 36.66], [-3.24, 2.54, 35.09], [-11.67, 13.81, 33.59], [1.74, 4.25, 33.59], [0.15, 0.57, 33.6], [-3.22, 2.57, 32.16], [-1.03, 1.34, 31.09], [-14.49, 10.94, 30.74], [2.73, 2.87, 30.6], [0.56, 6.19, 29.29], [-10.96, 14.7, 27.73], [2.39, 4.12, 28.71], [0.04, 1.3, 27.28], [-2.17, 1.89, 26.68], [-12.01, 12.21, 36.27], [-9.91, 10.13, 36.26], [-12.17, 9.93, 36.66], [1.43, 1.76, 35.09], [-10.89, 9.14, 33.59], [-13.06, 11.26, 33.59], [-10.76, 11.48, 33.6], [1.45, 1.79, 32.16], [-12.01, 12.28, 30.75], [-9.78, 10.24, 31.02], [-12.11, 9.97, 30.64], [1.28, 1.56, 29.23], [-11.03, 9.7, 28.69], [-12.17, 12.0, 27.79], [-10.02, 11.41, 27.25], [2.06, 2.28, 26.64], [-7.34, 11.43, 36.27], [-5.24, 9.36, 36.26], [-7.49, 9.15, 36.66], [-9.48, 12.67, 35.09], [-6.22, 8.36, 33.59], [-8.39, 10.48, 33.59], [-6.08, 10.7, 33.6], [-9.45, 12.7, 32.16], [-7.24, 11.55, 30.73], [-5.0, 9.49, 30.56], [-7.32, 9.22, 30.7], [-9.72, 12.6, 29.24], [-6.04, 8.57, 27.74], [-7.77, 10.89, 27.86], [-5.51, 10.83, 27.33], [-8.96, 13.38, 26.61], [-6.56, 6.75, 36.27], [-4.46, 4.68, 36.26], [-2.82, 8.37, 36.66], [-8.7, 8.0, 35.09], [-1.54, 7.58, 33.59], [-7.61, 5.81, 33.59], [-5.3, 6.03, 33.6], [-8.68, 8.02, 32.16], [-6.39, 6.98, 30.56], [-4.34, 4.77, 30.73], [-2.75, 8.52, 30.68], [-8.58, 8.24, 29.06], [-4.97, 4.27, 27.86], [-7.31, 5.99, 27.75], [-5.03, 6.51, 27.28], [-9.67, 9.15, 26.54], [-1.88, 5.97, 36.27], [0.22, 3.9, 36.26], [-2.04, 3.7, 36.66], [-4.02, 7.22, 35.09], [-0.76, 2.9, 33.59], [-2.93, 5.03, 33.59], [-0.63, 5.25, 33.6], [-4.0, 7.24, 32.16], [-1.78, 6.09, 31.03], [0.29, 3.89, 30.79], [-1.98, 3.73, 30.64], [-3.74, 7.31, 29.01], [-0.15, 3.65, 27.68], [-2.33, 4.82, 28.69], [-0.55, 5.94, 27.28], [-2.77, 6.24, 26.55]], "relaxed_positions_A": [[-11.69, 11.68, 6.54], [-9.73, 13.64, 6.74], [-11.68, 11.69, 8.45], [-11.69, 9.74, 8.49], [-13.64, 11.69, 8.49], [-9.74, 13.64, 10.47], [-11.69, 11.69, 10.46], [-11.69, 13.64, 12.4], [-9.74, 11.69, 12.4], [-11.69, 11.69, 12.43], [-9.74, 13.64, 14.19], [-11.69, 11.69, 14.38], [-9.74, 13.64, 16.67], [-11.69, 11.69, 16.86], [-9.74, 13.64, 18.63], [-13.64, 11.69, 18.66], [-11.69, 9.74, 18.66], [-11.67, 11.69, 20.63], [-9.72, 13.63, 20.63], [-9.71, 11.7, 22.63], [-11.65, 13.66, 22.59], [-9.7, 13.63, 22.6], [-11.65, 11.71, 24.42], [-9.69, 13.7, 24.58], [-7.8, 7.79, 6.54], [-5.84, 9.74, 6.74], [-7.79, 7.79, 8.45], [-3.9, 9.74, 8.49], [-9.74, 7.79, 8.49], [-5.84, 9.74, 10.47], [-7.79, 7.79, 10.46], [-7.79, 9.74, 12.4], [-5.84, 7.79, 12.4], [-7.79, 7.79, 12.43], [-5.84, 9.74, 14.19], [-7.79, 7.79, 14.38], [-5.84, 9.74, 16.67], [-7.79, 7.79, 16.86], [-5.84, 9.74, 18.63], [-9.74, 7.79, 18.66], [-3.9, 9.74, 18.66], [-7.78, 7.77, 20.58], [-5.86, 9.75, 20.55], [-5.82, 7.78, 22.47], [-7.8, 9.71, 22.48], [-5.84, 9.73, 22.54], [-7.73, 7.73, 24.39], [-5.87, 9.67, 24.41], [-7.8, 11.68, 6.54], [-9.73, 9.74, 6.74], [-7.79, 11.69, 8.45], [-7.79, 9.74, 8.49], [-9.74, 11.69, 8.49], [-9.74, 9.74, 10.47], [-7.79, 11.69, 10.46], [-11.69, 9.74, 12.4], [-9.74, 7.79, 12.4], [-7.79, 11.69, 12.43], [-9.74, 9.74, 14.19], [-7.79, 11.69, 14.38], [-9.74, 9.74, 16.67], [-7.79, 11.69, 16.86], [-9.74, 9.74, 18.63], [-9.74, 11.69, 18.66], [-7.79, 9.74, 18.66], [-7.78, 11.67, 20.59], [-9.77, 9.77, 20.61], [-9.78, 7.79, 22.52], [-11.67, 9.77, 22.6], [-9.72, 9.7, 22.56], [-7.72, 11.56, 24.37], [-9.62, 9.66, 24.5], [-3.9, 3.89, 6.54], [-1.94, 5.85, 6.74], [-3.89, 3.9, 8.45], [-0.0, 5.84, 8.49], [-1.95, 7.79, 8.49], [-1.94, 5.85, 10.47], [-3.9, 3.89, 10.46], [-3.9, 5.84, 12.4], [-1.95, 3.9, 12.4], [-3.9, 3.9, 12.43], [-1.95, 5.84, 14.19], [-3.9, 3.9, 14.38], [-1.95, 5.84, 16.67], [-3.9, 3.9, 16.86], [-1.95, 5.84, 18.63], [-1.95, 7.79, 18.66], [0.0, 5.84, 18.66], [-3.92, 3.91, 20.61], [-1.93, 5.83, 20.61], [-1.92, 3.9, 22.56], [-3.91, 5.79, 22.53], [-1.99, 5.86, 22.57], [-3.98, 3.94, 24.43], [-2.05, 5.86, 24.53], [-3.9, 7.79, 6.54], [-5.84, 5.85, 6.74], [-3.89, 7.79, 8.45], [-3.9, 5.84, 8.49], [-5.85, 7.79, 8.49], [-5.84, 5.85, 10.47], [-3.9, 7.79, 10.46], [-7.79, 5.84, 12.4], [-1.95, 7.79, 12.4], [-3.9, 7.79, 12.43], [-5.84, 5.84, 14.19], [-3.9, 7.79, 14.38], [-5.84, 5.84, 16.67], [-3.9, 7.79, 16.86], [-5.84, 5.84, 18.63], [-5.84, 7.79, 18.66], [-3.9, 5.84, 18.66], [-3.91, 7.8, 20.58], [-5.84, 5.82, 20.56], [-1.99, 7.77, 22.53], [-7.81, 5.87, 22.47], [-5.86, 5.84, 22.57], [-3.98, 7.89, 24.35], [-5.93, 5.83, 24.42], [3.89, 3.89, 6.54], [-13.63, 13.64, 6.74], [-15.58, 11.69, 8.45], [-11.69, 13.63, 8.49], [1.95, 3.89, 8.49], [-13.63, 13.64, 10.47], [3.89, 3.89, 10.46], [0.0, 1.95, 12.4], [-13.64, 11.69, 12.4], [0.0, 0.0, 12.43], [1.95, 1.95, 14.19], [0.0, 0.0, 14.38], [1.95, 1.95, 16.67], [0.0, 0.0, 16.86], [1.95, 1.95, 18.63], [1.95, 3.9, 18.66], [-11.69, 13.64, 18.66], [0.01, 0.01, 20.64], [1.96, 1.97, 20.63], [-13.61, 11.71, 22.58], [0.02, 1.95, 22.62], [1.96, 1.96, 22.59], [-15.52, 11.68, 24.4], [-13.54, 13.63, 24.56], [-0.0, 3.89, 6.54], [-1.94, 1.95, 6.74], [0.01, 3.9, 8.45], [-0.0, 1.95, 8.49], [-1.95, 3.89, 8.49], [-1.94, 1.95, 10.47], [-0.0, 3.89, 10.46], [0.0, 5.84, 12.4], [1.95, 3.9, 12.4], [0.0, 3.9, 12.43], [-1.95, 1.95, 14.19], [0.0, 3.9, 14.38], [-1.95, 1.95, 16.67], [0.0, 3.9, 16.86], [-1.95, 1.95, 18.63], [-1.95, 3.9, 18.66], [0.0, 1.95, 18.66], [-0.01, 3.91, 20.63], [-1.94, 1.94, 20.63], [1.95, 3.91, 22.62], [-0.01, 5.86, 22.61], [-1.97, 1.97, 22.6], [-0.06, 3.92, 24.4], [-1.96, 2.06, 24.54], [-1.13, 1.26, 36.32], [-10.73, 14.77, 36.31], [2.6, 2.88, 36.71], [-3.28, 2.5, 35.14], [-11.7, 13.78, 33.64], [1.71, 4.21, 33.64], [0.12, 0.53, 33.65], [-3.25, 2.53, 32.21], [-1.06, 1.35, 31.09], [-14.54, 10.88, 30.73], [2.64, 2.89, 30.65], [0.59, 6.2, 29.31], [-11.0, 14.69, 27.75], [2.36, 4.13, 28.73], [-0.01, 1.29, 27.31], [-2.19, 1.84, 26.65], [-12.04, 12.17, 36.32], [-9.95, 10.1, 36.31], [-12.2, 9.89, 36.71], [1.4, 1.72, 35.14], [-10.92, 9.1, 33.64], [-13.09, 11.22, 33.64], [-10.79, 11.44, 33.65], [1.42, 1.75, 32.21], [-12.05, 12.24, 30.73], [-9.69, 10.23, 30.95], [-12.12, 9.92, 30.7], [1.27, 1.5, 29.26], [-11.03, 9.69, 28.69], [-12.17, 11.99, 27.81], [-10.02, 11.35, 27.29], [2.02, 2.24, 26.66], [-7.37, 11.39, 36.32], [-5.27, 9.32, 36.31], [-7.53, 9.11, 36.71], [-9.51, 12.63, 35.14], [-6.25, 8.32, 33.64], [-8.42, 10.45, 33.64], [-6.11, 10.66, 33.65], [-9.49, 12.66, 32.21], [-7.18, 11.55, 30.7], [-4.98, 9.54, 30.57], [-7.37, 9.21, 30.73], [-9.72, 12.56, 29.25], [-6.01, 8.55, 27.76], [-7.74, 10.9, 27.9], [-5.49, 10.82, 27.32], [-9.03, 13.36, 26.63], [-6.59, 6.71, 36.32], [-4.49, 4.64, 36.31], [-2.85, 8.33, 36.71], [-8.73, 7.96, 35.14], [-1.57, 7.54, 33.64], [-7.64, 5.77, 33.64], [-5.33, 5.99, 33.65], [-8.71, 7.98, 32.21], [-6.36, 7.04, 30.56], [-4.35, 4.87, 30.71], [-2.8, 8.55, 30.72], [-8.58, 8.23, 29.04], [-4.94, 4.28, 27.92], [-7.3, 5.99, 27.75], [-5.0, 6.5, 27.28], [-9.6, 9.13, 26.56], [-1.91, 5.94, 36.32], [0.18, 3.86, 36.31], [-2.07, 3.66, 36.71], [-4.06, 7.18, 35.14], [-0.79, 2.87, 33.64], [-2.96, 4.99, 33.64], [-0.66, 5.21, 33.65], [-4.03, 7.2, 32.21], [-1.77, 6.3, 30.94], [0.17, 3.86, 30.78], [-2.13, 3.88, 30.75], [-3.74, 7.34, 29.01], [-0.15, 3.6, 27.75], [-2.29, 4.85, 28.71], [-0.53, 5.92, 27.33], [-2.74, 6.28, 26.56]], "largest_force_eV_per_A": 0.031}, "notes_on_the_results": {"warnings": ["The joined cell has rearranged, moving an atom of Pd in Pd₃S by 1.6 Å, and another search could end elsewhere.", "Alone, the slab of Pd₃S has rearranged, moving an atom of Pd by 1.4 Å, much as in the joined cell. Its bare levels are that slab's, and the work is measured against it."]}, "run_times": ["structure search with the learned potential PET-MAD and D3 (248 atoms): 577 s on 16 vCPUs (AMD EPYC).", "r²SCAN+rVV10 potentials and edges of a bulk crystal in our DFT code (12 atoms): 9 s on 16 vCPUs (AMD EPYC).", "HSE06 band edges of a bulk crystal in our DFT code (12 atoms): 14 s on 16 vCPUs (AMD EPYC).", "r²SCAN+rVV10 relaxation of a slab in our DFT code, 5 runs (80 to 248 atoms): 238 to 3,689 s each on 16 vCPUs (Intel Xeon).", "r²SCAN+rVV10 single point of a slab in our DFT code, 2 runs (248 atoms): 388 to 433 s each on 60 vCPUs (Intel Xeon).", "r²SCAN+rVV10 single point of a slab in our DFT code, 3 runs (80 to 168 atoms): 181 to 302 s each on 16 vCPUs (Intel Xeon)."]}